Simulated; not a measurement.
{"material": "Fm-3m Ag(100) on Pmmn CrSBr(001)", "family": "metals on semiconductors and insulators", "design": {"substrate": "CrSBr", "film": "Ag", "fit": 1}, "method": "One abrupt interface between two stoichiometric slabs in vacuum, at 0 K, with the film strained to the substrate. Indices are on the axes of each space group's standard setting. Each crystal was relaxed beforehand in r²SCAN+rVV10 in VASP. The learned potential PET-MAD ranked its faces and endings, and with D3 chose the arrangement, and but for magnetic metals and some other magnets set the film's thinning and inner displacements and each slab's far face, which DFT holds as they are. r²SCAN+rVV10 in our DFT code (PAW, 480 eV, dipole correction) relaxed up to 6 Å on each side of the interface, and the same atoms of each slab alone, for up to three pairs of endings. The values are those of the pair with the highest work of separation less the cost of its two cuts, which is the potential's less what the bare slabs gain in DFT. Band edges are those of the unstrained bulk crystals in HSE06, plus any spin–orbit shift from r²SCAN in VASP, lined up by the atoms' potentials in each slab's middle, and followed to the interface along any field there.", "check_against_measurements": {"summary": "The barriers were compared with published measurements on 249 pairs, whatever face was measured and with a pair's two barriers related by its measured gap, and were 0.45 eV off for electrons and 0.53 for holes (root mean square), with the largest misses on wide gaps. Their differences between two substrates under one metal beat predicting none, though for electrons only narrowly without the gaps of over 5 eV, but those between two metals on one substrate didn't: they were 0.44 eV off against 0.38, though 70% of those measured at 0.2 eV or more had the right sign. The works were compared with those of 62 pairs, mostly from liquid drops on ceramics or glass and then raised by 28% (the median by which the solid metals' calculated surface energies exceed their liquids' measured surface tensions), and were 0.76 J/m² too high on average, most of all on nitrides, SiC and diamond, and their differences were worse than predicting none (1.04 against 0.54 J/m²). The dipole is unchecked. Where two metals' barriers were calculated to differ by 0.65 eV or more, the measured difference was typically a third of that, so a ranking of metals is the calculation's, and may not hold in real contacts. The 25 electron barriers that were calculated at 0.6 eV or less, with 1.5 eV or more for holes, were 0.5 eV too low on average. About a fifth of the library was added after this comparison: most of its magnets, ordered alloys and semimetals, every crystal of over 24 atoms, and those with Pr, Nd or a noble gas. Eleven electron barriers with those metals, seven of them Cr's, were then 0.77 eV off, or 0.43 without Cr on BN, which was 2.2 eV too low. Three more were stopped unfinished.", "properties": {"electron barrier": {"bar": "missed, with an error in a change of substrate of 0.63 eV, against a bar of 0.40 and 1.31 for predicting no change", "least_change_taken_as_resolved": "0.65 eV"}, "hole barrier": {"bar": "missed, with an error in a change of substrate of 0.80 eV, against a bar of 0.40 and 1.71 for predicting no change", "least_change_taken_as_resolved": "0.8 eV"}}, "failed": {"a barrier's change between two metals on one substrate": "an error of 0.44 eV, against a bar of 0.40 and 0.38 for predicting no change", "work of separation": "an error in a change of 1.04 J/m², against a bar of 0.45 and 0.54 for predicting no change"}}, "known_limit": "Against measurements of liquid metals on crystals with a gap, this method's works of separation did worse than predicting no change. They are those of ideal, clean faces, and can be many times the measured ones, above all on diamond, SiC and nitrides.", "warnings": ["HSE06 can miss a magnet's gap by over 1 eV. It makes those of iron(III)'s and chromium(III)'s oxides too wide, and those of manganese(II)'s compounds too narrow.", "Nothing tests how far the two crystals would react in time, or whether this interface could be grown. Other faces, endings or oxygen contents can give very different values."], "substrate": {"formula": "CrSBr", "space_group": "Pmmn", "lattice_lengths_A": [3.525, 4.746, 7.974], "face": "(001)", "cells_in_the_ending": 1, "outer_planes_before_relaxing": "Br, Cr at 1.8 Å, S at 2.2 Å", "on_the_relaxed_bare_face": "each element's outermost atom lies at a depth of 0.0 Å for Br, 1.8 Å for Cr and 2.2 Å for S", "hse06_gap_eV": 1.73, "r2scan_rvv10_gap_without_spin_orbit_coupling_eV": 0.89, "spin_orbit_coupling_included": true, "bare_ionisation_energy_eV": 6.88, "bare_electron_affinity_eV": 5.15}, "film": {"formula": "Ag", "space_group": "Fm-3m", "lattice_lengths_A": [4.083, 4.083, 4.083], "face": "(100)", "cells_in_the_ending": 1, "outer_planes_before_relaxing": "Ag, Ag at 2.0 Å", "note": "The lattice lengths are the unstrained crystal's, and the bare levels the strained film's.", "bare_work_function_eV": 4.31}, "fit": "6 cells of Ag(100) on 3 of CrSBr(001), with [011] along [110], in 50.2 Å² and 90 atoms; the film is strained by +3.4% and −2.9% in the plane and +0.0% along its normal", "values": {"electron_barrier_eV": 0.36, "hole_barrier_eV": 1.37, "work_of_separation_J_per_m2": 0.54, "shortest_distance_across_A": 2.85, "interface_dipole_eV": -1.19}, "standard_errors": {}, "definitions": {"electron_barrier_eV": "The substrate's conduction edge less the Fermi level.", "hole_barrier_eV": "The Fermi level less the substrate's valence edge.", "work_of_separation_J_per_m2": "The energy to part the interface into two relaxed slabs, with the film still strained.", "shortest_distance_across_A": "The shortest distance between an atom of the substrate and one of the film.", "interface_dipole_eV": "How far joining raises the film's levels against the substrate's, from where a common vacuum level puts them."}, "search": ["the learned potential PET-MAD, with D3's dispersion, relaxed 32 placings, and has a work of separation of 0.40 J/m² for this one", "CrSBr ends, before relaxing and in one cell of its face, in Br, Cr at 1.8 Å, S at 2.2 Å", "the potential has no spin, and was given Al in place of Cr", "in the search, magnetic CrSBr kept its bulk's structure throughout"], "other_endings": [], "bonding": "shortest distance across 2.85 Å (Ag–Br, the film's atom first); contacts within 1.17 times their covalent radii and 0.7 Å of both atoms' shortest: Ag–Br 4.0 per nm² at 2.85 Å", "magnetism": ["bulk CrSBr is ferromagnetic, with 3.1 µB on Cr and 3.0 µB for each formula unit, which came lowest from 7 collinear starts in VASP's r²SCAN before it was relaxed, though another nearly ties with it; longer and non-collinear orders weren't tried, and the real crystal's may differ", "in our DFT code's spheres, which differ from VASP's, its magnetic atoms nearest the interface have 2.9 µB on Cr, against 2.8 µB on Cr at the bare face; inside the slab they have 2.8 µB on Cr", "CrSBr's spin–orbit shifts are for one arbitrary direction of its spins", "with spins started as in the bulk, the joined cell has 54.7 µB, and its parts 54.0"], "moments_of_the_structures_atoms_bohr_magnetons": [-0.0, 2.78, -0.11, -0.11, 2.78, -0.0, -0.0, 2.78, -0.11, -0.11, 2.78, -0.0, -0.01, 2.84, -0.13, -0.1, 2.91, -0.0, -0.0, 2.78, -0.11, -0.11, 2.78, -0.0, -0.0, 2.78, -0.11, -0.11, 2.78, -0.0, -0.01, 2.84, -0.13, -0.1, 2.91, -0.0, -0.0, 2.78, -0.11, -0.11, 2.78, -0.0, -0.0, 2.78, -0.11, -0.11, 2.78, -0.0, -0.01, 2.84, -0.12, -0.1, 2.91, -0.01, 0.0, 0.0, 0.0, -0.0, 0.0, -0.0, 0.0, 0.0, 0.0, 0.0, 0.0, 0.0, 0.0, 0.0, 0.0, 0.0, 0.0, 0.0, 0.0, 0.0, 0.0, 0.0, 0.0, 0.0, 0.0, 0.0, 0.0, 0.0, 0.0, 0.0, 0.0, 0.0, 0.0, -0.0, -0.0, -0.0], "structure": {"cell_A": [[3.525, 4.746, 0.0], [-7.051, 4.746, 0.0], [0.0, 0.0, 48.0]], "symbols": "Br Cr S S Cr Br Br Cr S S Cr Br Br Cr S S Cr Br Br Cr S S Cr Br Br Cr S S Cr Br Br Cr S S Cr Br Br Cr S S Cr Br Br Cr S S Cr Br Br Cr S S Cr Br Ag Ag Ag Ag Ag Ag Ag Ag Ag Ag Ag Ag Ag Ag Ag Ag Ag Ag Ag Ag Ag Ag Ag Ag Ag Ag Ag Ag Ag Ag Ag Ag Ag Ag Ag Ag", "substrate_atoms": 54, "positions_from_the_learned_potential_A": [[-3.53, 7.12, 6.72], [-1.76, 7.12, 8.5], [-1.76, 4.75, 8.91], [-3.53, 7.12, 10.11], [-3.53, 4.75, 10.52], [-1.76, 4.75, 12.3], [-3.53, 7.12, 14.7], [-1.76, 7.12, 16.48], [-1.76, 4.75, 16.88], [-3.53, 7.12, 18.09], [-3.53, 4.75, 18.49], [-1.76, 4.75, 20.27], [-3.53, 7.12, 22.67], [-1.76, 7.12, 24.45], [-1.76, 4.75, 24.85], [-3.53, 7.12, 26.06], [-3.53, 4.75, 26.47], [-1.76, 4.75, 28.24], [0.0, 2.37, 6.72], [1.76, 2.37, 8.5], [-5.29, 4.75, 8.91], [0.0, 2.37, 10.11], [0.0, 0.0, 10.52], [-5.29, 4.75, 12.3], [0.0, 2.37, 14.7], [1.76, 2.37, 16.48], [-5.29, 4.75, 16.88], [0.0, 2.37, 18.09], [0.0, 0.0, 18.49], [-5.29, 4.75, 20.27], [0.0, 2.37, 22.67], [1.76, 2.37, 24.45], [-5.29, 4.75, 24.85], [0.0, 2.37, 26.06], [0.0, 0.0, 26.47], [-5.29, 4.75, 28.24], [-3.53, 2.37, 6.72], [-1.76, 2.37, 8.5], [1.76, 4.75, 8.91], [-3.53, 2.37, 10.11], [0.0, 4.75, 10.52], [1.76, 4.75, 12.3], [-3.53, 2.37, 14.7], [-1.76, 2.37, 16.48], [1.76, 4.75, 16.88], [-3.53, 2.37, 18.09], [0.0, 4.75, 18.49], [1.76, 4.75, 20.27], [-3.53, 2.37, 22.67], [-1.76, 2.37, 24.45], [1.76, 4.75, 24.85], [-3.53, 2.37, 26.06], [0.0, 4.75, 26.47], [1.76, 4.75, 28.24], [-1.2, 3.16, 41.28], [-3.26, 2.76, 39.27], [-1.19, 3.16, 37.23], [-3.25, 2.75, 35.19], [-1.19, 3.16, 33.14], [-3.27, 2.76, 31.14], [1.15, 1.58, 41.28], [-0.91, 1.18, 39.27], [1.16, 1.58, 37.23], [-0.9, 1.19, 35.19], [1.15, 1.58, 33.14], [-0.91, 1.2, 31.14], [-3.55, 4.74, 41.28], [-5.61, 4.34, 39.27], [-3.54, 4.74, 37.23], [-5.6, 4.34, 35.19], [-3.55, 4.74, 33.15], [-5.62, 4.34, 31.15], [0.56, 5.53, 41.28], [-1.49, 5.14, 39.27], [0.57, 5.53, 37.23], [-1.5, 5.14, 35.19], [0.56, 5.53, 33.14], [-1.5, 5.14, 31.15], [2.91, 3.95, 41.28], [0.86, 3.55, 39.27], [2.92, 3.95, 37.23], [0.86, 3.56, 35.19], [2.91, 3.96, 33.15], [0.86, 3.55, 31.14], [-1.79, 7.11, 41.28], [-3.84, 6.72, 39.27], [-1.78, 7.11, 37.23], [-3.85, 6.72, 35.19], [-1.79, 7.11, 33.15], [-3.84, 6.73, 31.15]], "relaxed_positions_A": [[-3.53, 7.12, 6.72], [-1.76, 7.12, 8.5], [-1.76, 4.75, 8.91], [-3.53, 7.12, 10.11], [-3.53, 4.75, 10.52], [-1.76, 4.75, 12.3], [-3.53, 7.12, 14.7], [-1.76, 7.12, 16.48], [-1.76, 4.75, 16.88], [-3.53, 7.12, 18.09], [-3.53, 4.75, 18.49], [-1.76, 4.75, 20.27], [-3.53, 7.12, 22.67], [-1.76, 7.12, 24.46], [-1.76, 4.75, 24.85], [-3.52, 7.12, 26.09], [-3.53, 4.75, 26.43], [-1.76, 4.73, 28.31], [0.0, 2.37, 6.72], [1.76, 2.37, 8.5], [-5.29, 4.75, 8.91], [0.0, 2.37, 10.11], [0.0, 0.0, 10.52], [-5.29, 4.75, 12.3], [0.0, 2.37, 14.7], [1.76, 2.37, 16.48], [-5.29, 4.75, 16.88], [0.0, 2.37, 18.09], [0.0, 0.0, 18.49], [-5.29, 4.75, 20.27], [0.0, 2.37, 22.67], [1.76, 2.37, 24.46], [-5.29, 4.75, 24.85], [-0.0, 2.37, 26.09], [-0.0, -0.0, 26.44], [-5.29, 4.77, 28.31], [-3.53, 2.37, 6.72], [-1.76, 2.37, 8.5], [1.76, 4.75, 8.91], [-3.53, 2.37, 10.11], [0.0, 4.75, 10.52], [1.76, 4.75, 12.3], [-3.53, 2.37, 14.7], [-1.76, 2.37, 16.48], [1.76, 4.75, 16.88], [-3.53, 2.37, 18.09], [0.0, 4.75, 18.49], [1.76, 4.75, 20.27], [-3.53, 2.37, 22.67], [-1.76, 2.37, 24.46], [1.76, 4.75, 24.85], [-3.53, 2.37, 26.09], [0.0, 4.75, 26.44], [1.76, 4.75, 28.34], [-1.2, 3.16, 41.25], [-3.26, 2.76, 39.24], [-1.2, 3.16, 37.2], [-3.25, 2.76, 35.17], [-1.19, 3.16, 33.11], [-3.26, 2.76, 31.13], [1.15, 1.58, 41.25], [-0.91, 1.18, 39.24], [1.15, 1.58, 37.2], [-0.91, 1.18, 35.16], [1.15, 1.58, 33.11], [-0.91, 1.2, 31.09], [-3.55, 4.74, 41.25], [-5.61, 4.35, 39.24], [-3.55, 4.74, 37.2], [-5.6, 4.35, 35.16], [-3.55, 4.74, 33.12], [-5.61, 4.33, 31.11], [0.56, 5.53, 41.25], [-1.5, 5.14, 39.24], [0.56, 5.53, 37.2], [-1.49, 5.14, 35.16], [0.56, 5.53, 33.11], [-1.49, 5.15, 31.11], [2.91, 3.95, 41.25], [0.85, 3.55, 39.24], [2.92, 3.95, 37.2], [0.86, 3.56, 35.16], [2.92, 3.96, 33.11], [0.86, 3.55, 31.1], [-1.79, 7.12, 41.25], [-3.85, 6.72, 39.24], [-1.79, 7.11, 37.2], [-3.84, 6.72, 35.17], [-1.79, 7.11, 33.12], [-3.85, 6.72, 31.13]], "largest_force_eV_per_A": 0.066}, "notes_on_the_results": {"warnings": ["Real CrSBr is an antiferromagnet, whose ferromagnetic layers alternate in direction."]}, "run_times": ["structure search with the learned potential PET-MAD and D3 (90 atoms): 111 s on 16 vCPUs (AMD EPYC).", "r²SCAN+rVV10 potentials and edges of a bulk crystal in our DFT code (6 atoms): 9 s on 16 vCPUs (AMD EPYC).", "HSE06 band edges of a bulk crystal in our DFT code (6 atoms): 20 s on 16 vCPUs (Intel Xeon).", "r²SCAN+rVV10 relaxation of a slab in our DFT code, 3 runs (36 to 90 atoms): 23 to 565 s each on 16 vCPUs (AMD EPYC, Intel Xeon).", "r²SCAN+rVV10 single point of a slab in our DFT code (90 atoms): 330 s on 60 vCPUs (Intel Xeon).", "r²SCAN+rVV10 single point of a slab in our DFT code, 2 runs (36 to 54 atoms): 58 to 66 s each on 16 vCPUs (AMD EPYC, Intel Xeon)."]}